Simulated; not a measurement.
{"series": "Fe in silicides, between the sites", "what_changes": "the host", "about": "These values are gathered from the members' own records, and the series may have further members that aren't given here. A pair of members is compared in the methods that have both. The methods disagree on it if two put it in opposite orders, each by more than any stated margin, and it's otherwise too close to tell if one is within that margin. Signs are counted likewise. A percentage is null where the mean size is within the margin. Agreement between methods doesn't show that they're right.", "quantities": [{"quantity": "the solution energy from the guest's element, in eV", "methods_and_checks": [{"for": ["C49 TiSi₂", "TiSi", "TiSi₂", "Ti₅Si₃", "CoSi₂", "NiSi", "NiSi₂", "Ni₂Si", "Ni₃Si", "ZrSi₂", "NbSi₂", "MoSi₂", "Mo₃Si", "CsCl-type RuSi", "RhSi", "Pd₂Si", "TaSi₂", "WSi₂", "IrSi"], "about": "Calculated in the DFT code at 0 K, at r²SCAN's structures, which began from a learned potential's search. The other methods are single points. These solution energies haven't been checked against measurements."}, {"for": ["VSi₂", "CoSi"], "about": "The other methods are single points. These solution energies haven't been checked against measurements."}], "members": [{"member": "C49 TiSi₂", "r²SCAN": 0.4, "PBEsol": -0.03, "RPBE": 0.0, "optB86b-vdW": -0.03}, {"member": "TiSi", "r²SCAN": 2.59, "PBEsol": 1.94, "RPBE": 2.05, "optB86b-vdW": 1.97}, {"member": "TiSi₂", "r²SCAN": 1.74, "PBEsol": 1.3, "RPBE": 1.29, "optB86b-vdW": 1.19}, {"member": "Ti₅Si₃", "r²SCAN": 1.56, "PBEsol": 0.81, "RPBE": 1.09, "optB86b-vdW": 0.78}, {"member": "VSi₂"}, {"member": "CoSi"}, {"member": "CoSi₂", "r²SCAN": -0.3, "PBEsol": -0.98, "RPBE": -0.59, "optB86b-vdW": -0.7}, {"member": "NiSi", "note": "In its lowest form the guest has taken a host atom's site, and pushed that atom out.", "r²SCAN": 1.29, "PBEsol": 0.75, "RPBE": 0.77, "optB86b-vdW": 0.71}, {"member": "NiSi₂", "note": "In its lowest form the guest has taken a host atom's site, and pushed that atom out.", "r²SCAN": 0.51, "PBEsol": -0.2, "RPBE": 0.23, "optB86b-vdW": 0.1}, {"member": "Ni₂Si", "note": "In its lowest form the guest has taken a host atom's site, and pushed that atom out.", "r²SCAN": 3.75, "PBEsol": 3.38, "RPBE": 3.15, "optB86b-vdW": 3.2}, {"member": "Ni₃Si", "note": "In its lowest form the guest has taken a host atom's site, and pushed that atom out.", "r²SCAN": 4.13, "PBEsol": 4.23, "RPBE": 3.62, "optB86b-vdW": 3.86}, {"member": "ZrSi₂", "r²SCAN": -0.67, "PBEsol": -1.17, "RPBE": -0.93, "optB86b-vdW": -1.02}, {"member": "NbSi₂", "r²SCAN": 1.81, "PBEsol": 1.38, "RPBE": 1.47, "optB86b-vdW": 1.32}, {"member": "MoSi₂", "note": "Its own record lists a doubt.", "r²SCAN": 3.74, "PBEsol": 3.36, "RPBE": 3.29, "optB86b-vdW": 3.16}, {"member": "Mo₃Si", "r²SCAN": 5.28, "PBEsol": 4.63, "RPBE": 4.53, "optB86b-vdW": 4.46}, {"member": "CsCl-type RuSi", "r²SCAN": 6.36, "PBEsol": 5.68, "RPBE": 5.45, "optB86b-vdW": 5.39}, {"member": "RhSi", "r²SCAN": 2.27, "PBEsol": 2.18, "RPBE": 2.0, "optB86b-vdW": 1.98}, {"member": "Pd₂Si", "r²SCAN": 0.73, "PBEsol": 1.12, "RPBE": 0.78, "optB86b-vdW": 1.01}, {"member": "TaSi₂", "r²SCAN": 1.99, "PBEsol": 1.43, "RPBE": 1.5, "optB86b-vdW": 1.39}, {"member": "WSi₂", "note": "Its own record lists a doubt.", "r²SCAN": 3.74, "PBEsol": 3.14, "RPBE": 3.12, "optB86b-vdW": 2.97}, {"member": "IrSi", "r²SCAN": 1.48, "PBEsol": 1.19, "RPBE": 1.15, "optB86b-vdW": 1.03}]}, {"quantity": "the migration barrier as an interstitial, along the easiest direction, in eV", "methods_and_checks": [{"for": ["C49 TiSi₂", "TiSi", "TiSi₂", "Ti₅Si₃", "CoSi₂", "NiSi", "NiSi₂", "Ni₂Si", "Ni₃Si", "ZrSi₂", "NbSi₂", "MoSi₂", "Mo₃Si", "CsCl-type RuSi", "RhSi", "Pd₂Si", "TaSi₂", "WSi₂", "IrSi"], "about": "Calculated in the DFT code at 0 K, at r²SCAN's structures, which began from a learned potential's search. The other methods are single points. Interstitials' barriers in compounds haven't been checked against measurements."}, {"for": ["VSi₂", "CoSi"], "about": "The other methods are single points. Interstitials' barriers in compounds haven't been checked against measurements."}], "members": [{"member": "C49 TiSi₂", "note": "Its own record lists a doubt.", "r²SCAN": 4.04, "PBEsol": 3.82, "RPBE": 3.71, "optB86b-vdW": 3.64}, {"member": "TiSi", "r²SCAN": 1.65, "PBEsol": 1.56, "RPBE": 1.56, "optB86b-vdW": 1.5}, {"member": "TiSi₂", "r²SCAN": 1.26, "PBEsol": 1.6, "RPBE": 1.48, "optB86b-vdW": 1.55}, {"member": "Ti₅Si₃", "r²SCAN": 0.24, "PBEsol": 0.34, "RPBE": 0.22, "optB86b-vdW": 0.3}, {"member": "VSi₂"}, {"member": "CoSi"}, {"member": "CoSi₂", "r²SCAN": 2.8, "PBEsol": 3.07, "RPBE": 2.72, "optB86b-vdW": 2.91}, {"member": "NiSi", "note": "In its lowest form the guest has taken a host atom's site, and pushed that atom out.", "r²SCAN": 2.35, "PBEsol": 2.57, "RPBE": 2.37, "optB86b-vdW": 2.54}, {"member": "NiSi₂", "note": "In its lowest form the guest has taken a host atom's site, and pushed that atom out.", "r²SCAN": 3.56, "PBEsol": 3.71, "RPBE": 3.17, "optB86b-vdW": 3.43}, {"member": "Ni₂Si", "note": "In its lowest form the guest has taken a host atom's site, and pushed that atom out.", "r²SCAN": 0.68, "PBEsol": 0.89, "RPBE": 0.64, "optB86b-vdW": 0.76}, {"member": "Ni₃Si", "note": "In its lowest form the guest has taken a host atom's site, and pushed that atom out.", "r²SCAN": 0.62, "PBEsol": 0.31, "RPBE": 0.36, "optB86b-vdW": 0.28}, {"member": "ZrSi₂", "r²SCAN": 3.85, "PBEsol": 4.01, "RPBE": 3.7, "optB86b-vdW": 3.92}, {"member": "NbSi₂", "r²SCAN": 2.13, "PBEsol": 2.33, "RPBE": 2.16, "optB86b-vdW": 2.27}, {"member": "MoSi₂", "note": "Its own record lists a doubt.", "r²SCAN": 2.7, "PBEsol": 2.57, "RPBE": 2.5, "optB86b-vdW": 2.54}, {"member": "Mo₃Si", "r²SCAN": 0.92, "PBEsol": 0.96, "RPBE": 0.9, "optB86b-vdW": 0.92}, {"member": "CsCl-type RuSi", "r²SCAN": 0.21, "PBEsol": 0.23, "RPBE": 0.22, "optB86b-vdW": 0.23}, {"member": "RhSi", "r²SCAN": 1.34, "PBEsol": 1.59, "RPBE": 1.4, "optB86b-vdW": 1.61}, {"member": "Pd₂Si", "note": "Its own record lists a doubt.", "r²SCAN": 2.08, "PBEsol": 2.31, "RPBE": 1.85, "optB86b-vdW": 2.1}, {"member": "TaSi₂", "r²SCAN": 2.47, "PBEsol": 2.7, "RPBE": 2.54, "optB86b-vdW": 2.62}, {"member": "WSi₂", "note": "Its own record lists a doubt.", "r²SCAN": 3.21, "PBEsol": 3.05, "RPBE": 2.95, "optB86b-vdW": 2.96}, {"member": "IrSi", "r²SCAN": 1.84, "PBEsol": 2.2, "RPBE": 1.99, "optB86b-vdW": 2.27}]}]}